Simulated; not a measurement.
{"material": "amorphous Si₄₈Sr₃₂Sc₂₀ oxide", "family": "silicate, aluminate and oxynitride glasses", "design": {"Al": 0, "Mg": 0, "Sr": 32, "La": 0, "Y": 0, "Sc": 20, "Ta": 0, "Ti": 0, "nitrogen": 0}, "nominal_atomic_percent": {"Si": 18.61, "Sr": 12.4, "Sc": 7.75, "O": 61.24}, "method": "One small cell of this glass, which a learned potential quenched from the melt. r²SCAN in the DFT code relaxed the atoms without spin, in a cell whose volume the potential had set, and HSE06 was run on the result. A gap lies between a cell's highest filled and lowest empty levels at Γ, so tail and defect states count. The formation energy is from the elements' crystals and O₂ and N₂ molecules, with no correction. The quench is many orders of magnitude faster than any real melt's, and the glass has no hydrogen or pores, so a deposited film may be denser or lighter. This composition may crystallise or unmix when it is really melted.", "check_against_measurements": "None of these values has been checked against measurements.", "atoms_in_the_cell": {"O": 49, "Sc": 6, "Si": 15, "Sr": 10}, "shows_crystalline_order": false, "formation_energy_ev_per_atom": -3.204, "r2scan_gap_ev": 4.455, "hse06_gap_ev": 5.529, "relaxation": {"converged": true, "steps": 8, "energy_change_ev": -0.142, "largest_force_left_ev_per_angstrom": 0.021}, "structure_from_the_learned_potential": {"cubic_cell_side_angstrom": 10.481, "positions_angstrom": {"O": [[7.259, 2.585, 4.905], [4.888, 2.758, 0.477], [8.449, 6.323, 4.398], [2.785, 3.246, 6.451], [2.769, 7.65, 4.69], [7.072, 1.94, 8.199], [0.799, 0.969, 5.169], [0.621, 6.443, 4.088], [5.964, 6.914, 3.669], [4.667, 5.662, 9.39], [5.229, 1.347, 6.271], [3.986, 9.032, 2.158], [0.012, 0.708, 0.408], [9.22, 4.599, 7.621], [4.805, 8.385, 9.774], [9.584, 4.361, 3.278], [5.115, 3.593, 7.785], [9.968, 8.634, 10.206], [9.655, 5.974, 9.653], [2.341, 2.759, 3.786], [7.024, 5.637, 1.152], [5.899, 0.275, 0.186], [4.482, 1.233, 8.754], [7.621, 8.831, 4.714], [0.078, 2.019, 2.798], [1.757, 2.438, 9.62], [2.632, 6.105, 2.302], [9.188, 7.404, 7.411], [7.297, 6.276, 8.812], [3.872, 9.122, 6.534], [6.795, 9.213, 8.517], [3.301, 0.699, 0.699], [2.112, 0.263, 3.038], [1.577, 9.164, 1.075], [1.381, 8.257, 6.84], [2.892, 5.12, 4.683], [5.668, 0.869, 3.687], [9.889, 2.194, 8.832], [3.574, 6.582, 7.113], [6.556, 7.171, 6.27], [4.765, 3.28, 4.517], [9.682, 9.585, 2.312], [0.128, 3.901, 0.888], [7.076, 8.601, 0.683], [1.871, 5.071, 9.302], [9.34, 9.977, 6.851], [1.104, 0.07, 8.615], [9.642, 6.702, 1.969], [8.226, 2.767, 1.692]], "Sc": [[0.168, 4.054, 9.271], [8.262, 6.951, 0.479], [10.477, 8.952, 8.121], [5.375, 7.093, 8.235], [7.756, 8.839, 6.855], [3.427, 4.74, 8.082]], "Si": [[9.697, 5.974, 3.385], [8.806, 6.037, 8.215], [2.263, 6.322, 3.844], [3.196, 3.577, 4.949], [7.115, 7.254, 4.72], [5.562, 2.06, 7.747], [2.823, 10.011, 1.743], [5.787, 1.977, 4.827], [6.144, 9.262, 9.999], [4.627, 1.285, 10.406], [9.714, 3.224, 2.057], [1.28, 1.495, 3.746], [2.883, 7.865, 6.375], [10.462, 9.648, 0.926], [0.604, 1.33, 9.494]], "Sr": [[6.874, 4.387, 3.2], [10.382, 9.106, 4.662], [4.889, 9.184, 4.337], [8.941, 2.09, 6.656], [2.684, 0.772, 6.981], [6.677, 4.018, 9.83], [2.645, 3.53, 1.114], [4.909, 6.926, 1.309], [7.587, 0.412, 2.173], [1.174, 6.762, 0.421]]}}, "structure_relaxed_by_dft": {"cubic_cell_side_angstrom": 10.481, "positions_angstrom": {"O": [[7.273, 2.532, 4.898], [4.86, 2.73, 0.444], [8.466, 6.333, 4.404], [2.775, 3.27, 6.462], [2.762, 7.645, 4.678], [7.055, 1.917, 8.175], [0.824, 0.926, 5.143], [0.627, 6.393, 4.114], [5.987, 6.915, 3.667], [4.678, 5.66, 9.389], [5.221, 1.335, 6.252], [4.001, 9.03, 2.151], [0.099, 0.755, 0.413], [9.19, 4.626, 7.667], [4.773, 8.352, 9.79], [9.543, 4.358, 3.261], [5.087, 3.572, 7.813], [9.984, 8.7, 10.191], [9.65, 5.987, 9.693], [2.384, 2.747, 3.824], [7.014, 5.595, 1.166], [5.879, 0.256, 0.174], [4.476, 1.194, 8.724], [7.639, 8.836, 4.733], [0.145, 2.066, 2.8], [1.805, 2.471, 9.576], [2.615, 6.126, 2.289], [9.169, 7.439, 7.466], [7.296, 6.306, 8.876], [3.855, 9.13, 6.496], [6.749, 9.168, 8.529], [3.288, 0.658, 0.641], [2.173, 0.306, 3.01], [1.573, 9.152, 1.12], [1.361, 8.276, 6.806], [2.955, 5.125, 4.657], [5.625, 0.869, 3.664], [9.932, 2.221, 8.823], [3.548, 6.601, 7.127], [6.576, 7.168, 6.274], [4.795, 3.287, 4.544], [9.678, 9.666, 2.296], [0.119, 3.899, 0.884], [7.026, 8.557, 0.692], [1.872, 5.08, 9.31], [9.328, 9.991, 6.837], [1.113, 0.085, 8.597], [9.654, 6.723, 1.991], [8.24, 2.713, 1.717]], "Sc": [[0.159, 4.085, 9.274], [8.231, 6.912, 0.509], [10.476, 8.986, 8.099], [5.367, 7.089, 8.248], [7.741, 8.845, 6.887], [3.414, 4.742, 8.101]], "Si": [[9.707, 5.965, 3.389], [8.795, 6.067, 8.267], [2.263, 6.315, 3.845], [3.227, 3.581, 4.971], [7.125, 7.266, 4.728], [5.548, 2.04, 7.731], [2.841, 10.002, 1.728], [5.787, 1.958, 4.818], [6.11, 9.233, 10.012], [4.61, 1.261, 10.364], [9.719, 3.212, 2.05], [1.321, 1.498, 3.747], [2.867, 7.877, 6.367], [10.479, 9.692, 0.917], [0.648, 1.356, 9.476]], "Sr": [[6.916, 4.375, 3.239], [10.343, 9.115, 4.64], [4.884, 9.18, 4.329], [8.93, 2.154, 6.67], [2.687, 0.776, 6.971], [6.672, 4.002, 9.777], [2.598, 3.44, 1.127], [4.916, 6.909, 1.318], [7.529, 0.391, 2.149], [1.164, 6.782, 0.404]]}}, "run_times": ["a learned potential's quench at 7 K/ps in LAMMPS, 4 melts to a run, 4 runs (400 to 402 atoms): 3,607 to 3,643 s each on 4 vCPUs (AMD EPYC).", "a learned potential's quench of 6 small cells in LAMMPS (80 atoms): 264 s on 4 vCPUs (AMD EPYC).", "r²SCAN relaxation, 5 runs (80 atoms): 26 to 72 s each on 16 vCPUs (AMD EPYC, Intel Xeon).", "r²SCAN single point, 5 runs (80 atoms): 7 to 15 s each on 16 vCPUs (AMD EPYC).", "HSE06 single point, 5 runs (80 atoms): 17 to 23 s each on 16 vCPUs (AMD EPYC)."]}